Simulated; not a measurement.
{"step": "BHN(CH3)2* → N(CH3)2* + BH*", "face": "W(110)", "method": "r²SCAN+rVV10 single points in two plane-wave PAW programs, our DFT code and VASP 6.6.1 (at 600 eV, mostly on its GW or hard potentials, with real-space projectors and from a rough start in RPBE), on a saddle and the minima on its two sides, as rev-vdW-DF2 made them from a learned potential's path. They share the slab of 64 atoms, the k-mesh and the smearing. Both values are without spin, so that they can be compared. rev-vdW-DF2 found no moment at the saddle, though r²SCAN may have a lower, magnetic state. The minima needn't be the lowest states of the reactants and products, and a star marks what is adsorbed. This tests the programs, and says nothing of the functional's own error.", "bonded": {"before": "B to 3 W; H to 1 W; N to 1 W", "top": "B to 4 W; H to 1 W; N to 1 W", "after": "B to 4 W; H to 1 W; N to 2 W"}, "top_above_the_minimum_before_it_eV": {"our DFT code": 1.067, "VASP": 1.059, "difference": "0.008 eV, 0.8% of their mean size"}, "top_above_the_minimum_after_it_eV": {"our DFT code": 1.027, "VASP": 1.029, "difference": "0.002 eV, 0.2% of their mean size"}, "run_times": ["r²SCAN+rVV10 single point on a slab in our DFT code, with a search for lower electronic states, 3 runs (75 atoms): 111 to 200 s each on 16 vCPUs (AMD EPYC)."]}